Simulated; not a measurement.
{"material": "amorphous Si₆₆Al₂₇Ti₇ oxide", "family": "silicate, aluminate and oxynitride glasses", "design": {"Al": 27, "Mg": 0, "Sr": 0, "La": 0, "Y": 0, "Sc": 0, "Ta": 0, "Ti": 7, "nitrogen": 0}, "nominal_atomic_percent": {"Si": 23.04, "Al": 9.42, "Ti": 2.44, "O": 65.1}, "method": "One small cell of this glass, which a learned potential quenched from the melt. r²SCAN in the DFT code relaxed the atoms without spin, in a cell whose volume the potential had set, and HSE06 was run on the result. A gap lies between a cell's highest filled and lowest empty levels at Γ, so tail and defect states count. The formation energy is from the elements' crystals and O₂ and N₂ molecules, with no correction. The quench is many orders of magnitude faster than any real melt's, and the glass has no hydrogen or pores, so a deposited film may be denser or lighter. This composition may crystallise or unmix when it is really melted.", "check_against_measurements": "None of these values has been checked against measurements.", "atoms_in_the_cell": {"Al": 8, "O": 54, "Si": 19, "Ti": 2}, "shows_crystalline_order": false, "formation_energy_ev_per_atom": -2.974, "r2scan_gap_ev": 3.728, "hse06_gap_ev": 5.113, "relaxation": {"converged": true, "steps": 5, "energy_change_ev": -0.087, "largest_force_left_ev_per_angstrom": 0.039}, "structure_from_the_learned_potential": {"cubic_cell_side_angstrom": 10.635, "positions_angstrom": {"Al": [[7.63, 8.229, 10.548], [7.076, 6.414, 5.062], [9.197, 1.106, 6.637], [3.325, 1.348, 8.577], [0.19, 0.568, 9.326], [9.215, 8.778, 7.99], [1.774, 2.862, 10.525], [0.876, 2.954, 7.554]], "O": [[9.805, 0.533, 5.149], [5.079, 2.287, 6.267], [4.363, 2.655, 8.926], [6.098, 0.351, 7.664], [3.252, 2.118, 4.538], [5.97, 3.362, 0.239], [1.025, 8.473, 4.921], [10.504, 3.66, 6.325], [7.636, 9.629, 3.29], [9.547, 5.551, 7.768], [5.578, 5.699, 4.637], [9.318, 7.63, 3.828], [2.274, 8.97, 10.061], [3.403, 7.514, 5.598], [7.503, 1.821, 9.315], [0.051, 9.417, 8.879], [0.099, 6.106, 5.445], [9.932, 0.926, 0.1], [9.757, 5.717, 10.376], [6.792, 8.095, 5.243], [4.52, 9.55, 0.768], [9.54, 1.729, 2.684], [8.563, 10.441, 7.851], [8.465, 7.499, 9.028], [6.041, 0.073, 5.074], [2.806, 8.242, 2.304], [2.938, 5.798, 3.299], [7.151, 9.765, 9.867], [1.204, 0.991, 3.643], [3.388, 4.383, 5.914], [3.254, 3.531, 0.44], [8.52, 3.094, 0.713], [4.003, 10.456, 8.904], [7.683, 4.568, 9.28], [1.819, 1.324, 9.6], [10.478, 1.523, 7.849], [1.194, 3.906, 9.101], [4.495, 7.832, 9.42], [7.693, 1.876, 6.281], [4.283, 6.484, 1.135], [8.675, 8.288, 1.269], [8.278, 5.299, 5.531], [1.118, 6.936, 8.878], [1.678, 6.15, 0.957], [2.507, 2.2, 7.105], [2.066, 8.903, 7.357], [10.172, 9.849, 2.825], [0.51, 3.067, 1.019], [6.58, 6.872, 0.027], [5.155, 8.903, 3.316], [3.47, 0.171, 2.752], [4.693, 5.222, 9.551], [2.899, 10.212, 5.258], [9.532, 8.208, 6.435]], "Si": [[1.448, 8.498, 8.773], [2.375, 8.758, 5.767], [6.398, 9.334, 4.282], [3.995, 9.358, 2.29], [7.425, 3.207, 10.184], [9.795, 2.174, 1.138], [6.257, 1.174, 6.263], [7.239, 0.303, 8.792], [3.89, 9.259, 9.936], [10.297, 7.645, 5.15], [3.596, 2.791, 5.948], [8.73, 5.808, 9.116], [2.892, 6.651, 1.93], [2.702, 0.687, 4.064], [10.284, 0.625, 3.628], [5.046, 6.594, 10.344], [4.556, 3.688, 10.127], [9.731, 5.08, 6.22], [8.941, 8.826, 2.74]], "Ti": [[3.823, 5.863, 4.891], [0.876, 5.593, 10.075]]}}, "structure_relaxed_by_dft": {"cubic_cell_side_angstrom": 10.635, "positions_angstrom": {"Al": [[7.614, 8.248, 10.564], [7.018, 6.382, 5.081], [9.209, 1.128, 6.628], [3.332, 1.36, 8.586], [0.19, 0.588, 9.342], [9.218, 8.794, 7.995], [1.797, 2.874, 10.564], [0.887, 2.977, 7.576]], "O": [[9.804, 0.524, 5.148], [5.078, 2.27, 6.277], [4.365, 2.662, 8.942], [6.116, 0.346, 7.672], [3.262, 2.087, 4.522], [5.973, 3.378, 0.247], [1.02, 8.454, 4.906], [10.48, 3.673, 6.36], [7.637, 9.613, 3.31], [9.558, 5.567, 7.801], [5.528, 5.69, 4.607], [9.311, 7.63, 3.837], [2.29, 8.964, 10.043], [3.401, 7.489, 5.56], [7.502, 1.841, 9.33], [0.07, 9.429, 8.874], [0.082, 6.101, 5.468], [9.922, 0.935, 0.11], [9.771, 5.724, 10.401], [6.77, 8.067, 5.244], [4.527, 9.516, 0.755], [9.538, 1.726, 2.69], [8.582, 10.463, 7.874], [8.466, 7.514, 9.048], [6.041, 0.055, 5.089], [2.806, 8.23, 2.309], [2.931, 5.773, 3.258], [7.143, 9.788, 9.887], [1.204, 0.974, 3.628], [3.356, 4.361, 5.885], [3.277, 3.556, 0.461], [8.535, 3.112, 0.728], [4.005, 10.463, 8.908], [7.699, 4.584, 9.304], [1.825, 1.351, 9.606], [10.489, 1.539, 7.855], [1.216, 3.922, 9.116], [4.511, 7.837, 9.384], [7.695, 1.877, 6.28], [4.279, 6.504, 1.106], [8.664, 8.286, 1.279], [8.24, 5.309, 5.59], [1.108, 6.937, 8.841], [1.687, 6.164, 0.907], [2.513, 2.193, 7.104], [2.077, 8.892, 7.33], [10.167, 9.849, 2.821], [0.514, 3.059, 1.03], [6.572, 6.885, 0.027], [5.158, 8.89, 3.312], [3.47, 0.159, 2.719], [4.703, 5.224, 9.539], [2.909, 10.176, 5.22], [9.539, 8.221, 6.445]], "Si": [[1.455, 8.504, 8.755], [2.38, 8.73, 5.733], [6.39, 9.32, 4.291], [4.002, 9.34, 2.28], [7.43, 3.221, 10.212], [9.796, 2.182, 1.154], [6.263, 1.161, 6.268], [7.251, 0.325, 8.809], [3.906, 9.249, 9.917], [10.29, 7.636, 5.149], [3.594, 2.773, 5.93], [8.738, 5.82, 9.146], [2.893, 6.649, 1.903], [2.7, 0.661, 4.038], [10.277, 0.619, 3.622], [5.044, 6.6, 10.318], [4.564, 3.703, 10.136], [9.71, 5.092, 6.247], [8.937, 8.821, 2.75]], "Ti": [[3.783, 5.838, 4.852], [0.874, 5.607, 10.047]]}}, "run_times": ["a learned potential's quench at 7 K/ps in LAMMPS, 4 melts to a run, 4 runs (401 atoms): 2,918 to 3,211 s each on 4 vCPUs (AMD EPYC).", "a learned potential's quench of 6 small cells in LAMMPS (80 atoms): 189 s on 4 vCPUs (AMD EPYC).", "r²SCAN relaxation, 6 runs (78 to 83 atoms): 26 to 82 s each on 16 vCPUs (Intel Xeon).", "r²SCAN single point, 6 runs (78 to 83 atoms): 10 to 16 s each on 16 vCPUs (Intel Xeon).", "HSE06 single point, 6 runs (78 to 83 atoms): 24 to 34 s each on 16 vCPUs (Intel Xeon)."]}